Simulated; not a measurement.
{"material": "Cmce BaSiN₂(010) on Pnnm FeP₂(010)", "family": "junctions of semiconductors and insulators", "design": {"substrate": "FeP2", "film": "BaSiN2", "fit": 1}, "method": "One abrupt interface between two stoichiometric slabs in vacuum, at 0 K, with the film strained to the substrate. Indices are on the axes of each space group's standard setting. Each crystal was relaxed beforehand in r²SCAN+rVV10 in VASP. The learned potential PET-MAD ranked its faces and endings, and with D3 chose the arrangement, and but for magnetic metals and some other magnets set the film's thinning and inner displacements and each slab's far face, which DFT holds as they are. r²SCAN+rVV10 in our DFT code (PAW, 480 eV, dipole correction) relaxed up to 6 Å on each side of the interface, and the same atoms of each slab alone, for up to three pairs of endings. The values are those of the pair with the highest work of separation less the cost of its two cuts, which is the potential's less what the bare slabs gain in DFT. Band edges are those of the unstrained bulk crystals in HSE06, plus any spin–orbit shift from r²SCAN in VASP, lined up by the atoms' potentials in each slab's middle, and followed to the interface along any field there.", "check_against_measurements": {"summary": "The valence offsets were compared with published measurements on 103 pairs, whatever face was measured, and the conduction offsets on 40, many of them derived from measured gaps. They were 0.91 and 0.93 eV off (root mean square). Half of the valence offsets were within 0.38 eV, but 19 missed by over 1 eV, and the worst by 3.9 eV. Sorted afterwards, those with a face that is said to be made neutral by a partly filled plane, or with a warning of a field, did no better than predicting no change, and those with a gap of over 6 eV were about 1.2 eV off. The work and the dipole are unchecked. About a fifth of the library was added after this comparison: most of its magnets, ordered alloys and semimetals, every crystal of over 24 atoms, and those with Pr, Nd or a noble gas.", "properties": {"valence offset": {"bar": "missed, with a mean error in a change of 0.92 eV, against a bar of 0.35 and 1.76 for predicting no change", "least_change_taken_as_resolved": "0.95 eV"}, "conduction offset": {"bar": "missed, with a mean error in a change of 0.70 eV, against a bar of 0.35 and 1.42 for predicting no change", "least_change_taken_as_resolved": "0.95 eV"}}}, "known_limit": "Our DFT code often warns that a k-mesh, which is shifted off Γ, lacks the crystal's symmetry. For 107 bulk crystals with that warning, the HSE06 gaps were within 0.1 eV of VASP's. Its effect on the slabs is untested.", "warnings": ["Nothing tests how far the two crystals would react in time, or whether this interface could be grown. Other faces, endings or oxygen contents can give very different values."], "caution": "Some of these results are doubtful; see the notes after them.", "substrate": {"formula": "FeP2", "space_group": "Pnnm", "lattice_lengths_A": [4.918, 5.621, 2.711], "face": "(010)", "cells_in_the_ending": 1, "outer_planes_before_relaxing": "P, Fe at 0.7 Å, P at 1.5 Å, P at 2.8 Å", "on_the_relaxed_bare_face": "each element's outermost atom lies at a depth of 0.0 Å for P and 0.9 Å for Fe", "hse06_gap_eV": 1.61, "r2scan_rvv10_gap_without_spin_orbit_coupling_eV": 0.68, "spin_orbit_coupling_included": false, "bare_ionisation_energy_eV": 6.5, "bare_electron_affinity_eV": 4.89}, "film": {"formula": "BaSiN2", "space_group": "Cmce", "lattice_lengths_A": [5.599, 11.371, 7.574], "face": "(010)", "cells_in_the_ending": 1, "outer_planes_before_relaxing": "Ba₂, N₄ at 0.7 Å, Si₂ at 1.3 Å, Si₂ at 2.4 Å", "on_the_relaxed_bare_face": "each element's outermost atom lies at a depth of 0.0 Å for Ba, 0.7 Å for N and 1.3 Å for Si", "note": "The lattice lengths are the unstrained crystal's, and the bare levels the strained film's.", "hse06_gap_eV": 4.14, "r2scan_rvv10_gap_without_spin_orbit_coupling_eV": 3.4, "spin_orbit_coupling_included": true, "bare_ionisation_energy_eV": 1.72, "bare_electron_affinity_eV": -2.42}, "fit": "2 cells of BaSiN₂(010) on 6 of FeP₂(010), with [100] along [001], in 80.0 Å² and 272 atoms; the film is strained by −2.6% and −3.2% in the plane and +2.9% along its normal", "values": {"valence_offset_eV": 0.87, "conduction_offset_eV": 3.4, "work_of_separation_J_per_m2": 0.8, "shortest_distance_across_A": 3.31, "interface_dipole_eV": -3.91, "alignment": "staggered (type II), with the lower conduction edge in FeP₂ and the higher valence edge in BaSiN₂"}, "standard_errors": {"valence_offset_eV": 0.2, "conduction_offset_eV": 0.2, "interface_dipole_eV": 0.2}, "definitions": {"valence_offset_eV": "The film's valence edge less the substrate's.", "conduction_offset_eV": "The film's conduction edge less the substrate's.", "work_of_separation_J_per_m2": "The energy to part the interface into two relaxed slabs, with the film still strained.", "shortest_distance_across_A": "The shortest distance between an atom of the substrate and one of the film.", "interface_dipole_eV": "How far joining raises the film's levels against the substrate's, from where a common vacuum level puts them.", "standard_errors": "Rough allowances for tied endings, a field in a slab, charge in r²SCAN's bands or a semimetal's gap on the k-mesh. They aren't statistical, and leave out the method's own error."}, "search": ["the learned potential PET-MAD, with D3's dispersion, relaxed 32 placings, and has a work of separation of 0.92 J/m² for this one", "FeP₂ ends, before relaxing and in one cell of its face, in P, Fe at 0.7 Å, P at 1.5 Å, P at 2.8 Å", "BaSiN₂ ends, before relaxing and in one cell of its face, in Ba₂, N₄ at 0.7 Å, Si₂ at 1.3 Å, Si₂ at 2.4 Å"], "other_endings": [], "bonding": "shortest distance across 3.31 Å (Ba–P, the film's atom first); contacts within 1.17 times their covalent radii and 0.7 Å of both atoms' shortest: Ba–P 10.0 per nm² at 3.31–3.76 Å, Ba–Fe 2.5 per nm² at 3.93–3.94 Å", "structure": {"cell_A": [[5.422, 0.0, 0.0], [0.0, 14.755, 0.0], [0.0, 0.0, 60.48]], "symbols": "P Fe P P Fe P P Fe P P Fe P P Fe P P Fe P P Fe P P Fe P P Fe P P Fe P P Fe P P Fe P P Fe P P Fe P P Fe P P Fe P P Fe P P Fe P P Fe P P Fe P P Fe P P Fe P P Fe P P Fe P P Fe P P Fe P P Fe P P Fe P P Fe P P Fe P P Fe P P Fe P P Fe P P Fe P P Fe P P Fe P P Fe P P Fe P P Fe P P Fe P P Fe P P Fe P P Fe P P Fe P P Fe P P Fe P P Fe P P Fe P Ba Ba N N N N Si Si Si Si N N N N Ba Ba Ba Ba N N N N Si Si Si Si N N N N Ba Ba Ba Ba N N N N Si Si Si Si N N N N Ba Ba Ba Ba N N N N Si Si Si Si N N N N Ba Ba Ba Ba N N N N Si Si Si Si N N N N Ba Ba Ba Ba N N N N Si Si Si Si N N N N Ba Ba Ba Ba N N N N Si Si Si Si N N N N Ba Ba Ba Ba N N N N Si Si Si Si N N N N Ba Ba", "substrate_atoms": 144, "positions_from_the_learned_potential_A": [[0.0, 4.11, 7.38], [1.35, 2.54, 8.21], [0.0, 0.9, 8.82], [1.36, 3.31, 10.19], [0.0, 0.01, 10.91], [1.36, 1.61, 11.64], [0.0, 4.08, 12.97], [1.36, 2.46, 13.7], [0.0, 0.84, 14.43], [1.36, 3.3, 15.78], [0.0, 0.0, 16.51], [1.36, 1.62, 17.25], [0.0, 4.08, 18.59], [1.36, 2.46, 19.32], [0.0, 0.84, 20.06], [1.36, 3.3, 21.4], [0.0, 0.0, 22.13], [1.36, 1.62, 22.87], [0.0, 4.06, 24.2], [1.36, 2.46, 24.93], [0.0, 0.86, 25.64], [1.36, 3.35, 27.02], [0.0, 0.09, 27.62], [1.39, 1.66, 28.5], [0.0, 9.02, 7.38], [1.35, 7.46, 8.21], [0.0, 5.82, 8.82], [1.36, 8.23, 10.19], [0.0, 4.92, 10.91], [1.36, 6.52, 11.64], [0.0, 9.0, 12.97], [1.36, 7.38, 13.7], [0.0, 5.76, 14.43], [1.36, 8.22, 15.78], [0.0, 4.92, 16.51], [1.36, 6.54, 17.25], [0.0, 9.0, 18.59], [1.36, 7.38, 19.32], [0.0, 5.76, 20.06], [1.36, 8.22, 21.4], [0.0, 4.92, 22.13], [1.36, 6.54, 22.87], [0.0, 8.97, 24.19], [1.36, 7.38, 24.92], [5.42, 5.77, 25.64], [1.36, 8.25, 27.02], [0.0, 4.99, 27.63], [1.36, 6.56, 28.52], [0.0, 13.94, 7.38], [1.35, 12.38, 8.21], [0.0, 10.74, 8.82], [1.36, 13.15, 10.19], [0.0, 9.84, 10.91], [1.36, 11.44, 11.64], [0.0, 13.91, 12.97], [1.36, 12.3, 13.7], [0.0, 10.68, 14.43], [1.36, 13.14, 15.78], [0.0, 9.84, 16.51], [1.36, 11.46, 17.25], [0.0, 13.91, 18.59], [1.36, 12.3, 19.32], [0.0, 10.68, 20.06], [1.36, 13.14, 21.4], [0.0, 9.84, 22.13], [1.36, 11.46, 22.87], [0.0, 13.9, 24.19], [1.35, 12.3, 24.92], [0.0, 10.68, 25.62], [1.35, 13.19, 27.02], [0.0, 9.9, 27.59], [1.32, 11.46, 28.47], [2.71, 4.11, 7.38], [4.07, 2.54, 8.21], [2.71, 0.9, 8.82], [4.07, 3.31, 10.19], [2.71, 0.01, 10.91], [4.07, 1.61, 11.64], [2.71, 4.08, 12.97], [4.07, 2.46, 13.7], [2.71, 0.84, 14.43], [4.07, 3.3, 15.78], [2.71, 0.0, 16.51], [4.07, 1.62, 17.25], [2.71, 4.08, 18.59], [4.07, 2.46, 19.32], [2.71, 0.84, 20.06], [4.07, 3.3, 21.4], [2.71, 0.0, 22.13], [4.07, 1.62, 22.87], [2.71, 4.06, 24.19], [4.07, 2.46, 24.93], [2.71, 0.85, 25.64], [4.06, 3.35, 27.02], [2.71, 0.07, 27.61], [4.03, 1.66, 28.51], [2.71, 9.02, 7.38], [4.07, 7.46, 8.21], [2.71, 5.82, 8.82], [4.07, 8.23, 10.19], [2.71, 4.92, 10.91], [4.07, 6.52, 11.64], [2.71, 9.0, 12.97], [4.07, 7.38, 13.7], [2.71, 5.76, 14.43], [4.07, 8.22, 15.78], [2.71, 4.92, 16.51], [4.07, 6.54, 17.25], [2.71, 9.0, 18.59], [4.07, 7.38, 19.32], [2.71, 5.76, 20.06], [4.07, 8.22, 21.4], [2.71, 4.92, 22.13], [4.07, 6.54, 22.87], [2.71, 8.98, 24.19], [4.06, 7.38, 24.92], [2.71, 5.77, 25.63], [4.06, 8.25, 27.02], [2.71, 5.0, 27.62], [4.06, 6.56, 28.52], [2.71, 13.94, 7.38], [4.07, 12.38, 8.21], [2.71, 10.74, 8.82], [4.07, 13.15, 10.19], [2.71, 9.84, 10.91], [4.07, 11.44, 11.64], [2.71, 13.91, 12.97], [4.07, 12.3, 13.7], [2.71, 10.68, 14.43], [4.07, 13.14, 15.78], [2.71, 9.84, 16.51], [4.07, 11.46, 17.25], [2.71, 13.91, 18.59], [4.07, 12.3, 19.32], [2.71, 10.68, 20.06], [4.07, 13.14, 21.4], [2.71, 9.84, 22.13], [4.07, 11.46, 22.87], [2.71, 13.9, 24.19], [4.07, 12.3, 24.92], [2.71, 10.69, 25.63], [4.07, 13.19, 27.02], [2.71, 9.91, 27.61], [4.1, 11.46, 28.46], [2.74, 7.46, 53.1], [0.03, 4.45, 53.1], [2.74, 4.82, 52.2], [0.03, 7.09, 52.2], [1.38, 2.27, 52.27], [4.1, 2.26, 52.26], [2.74, 3.11, 51.7], [0.03, 1.42, 51.7], [2.74, 5.17, 50.46], [0.03, 6.74, 50.46], [4.1, 5.95, 49.81], [1.39, 5.95, 49.81], [2.74, 3.48, 49.97], [0.03, 1.06, 49.96], [2.74, 0.93, 49.11], [0.03, 3.6, 49.12], [0.04, 7.29, 47.21], [2.74, 4.61, 47.21], [0.03, 4.75, 46.36], [2.74, 7.14, 46.36], [4.1, 2.26, 46.47], [1.39, 2.25, 46.46], [0.03, 3.06, 45.84], [2.74, 1.45, 45.84], [0.03, 5.14, 44.64], [2.74, 6.75, 44.63], [1.39, 5.95, 44.01], [4.1, 5.95, 44.01], [0.03, 3.45, 44.11], [2.74, 1.06, 44.11], [0.03, 0.92, 43.27], [2.74, 3.6, 43.26], [2.75, 7.29, 41.36], [0.03, 4.61, 41.36], [2.75, 4.75, 40.51], [0.03, 7.14, 40.51], [1.39, 2.26, 40.62], [4.1, 2.25, 40.61], [2.74, 3.06, 39.99], [0.03, 1.45, 39.99], [2.74, 5.14, 38.79], [0.03, 6.75, 38.78], [4.1, 5.95, 38.16], [1.39, 5.95, 38.16], [2.74, 3.45, 38.26], [0.03, 1.06, 38.26], [2.74, 0.92, 37.42], [0.03, 3.6, 37.41], [0.03, 7.28, 35.45], [2.74, 4.63, 35.46], [0.03, 4.74, 34.68], [2.74, 7.16, 34.67], [4.1, 2.28, 34.88], [1.38, 2.28, 34.88], [0.03, 3.05, 34.18], [2.74, 1.52, 34.2], [0.03, 5.09, 32.92], [2.74, 6.8, 32.92], [1.38, 5.95, 32.38], [4.09, 5.94, 32.39], [0.03, 3.39, 32.46], [2.74, 1.15, 32.49], [0.03, 0.8, 31.49], [2.74, 3.75, 31.31], [2.74, 0.08, 53.1], [0.03, 11.83, 53.1], [2.74, 12.19, 52.2], [0.03, 14.47, 52.2], [1.38, 9.65, 52.27], [4.1, 9.64, 52.26], [2.74, 10.49, 51.7], [0.03, 8.79, 51.7], [2.74, 12.54, 50.46], [0.03, 14.12, 50.46], [4.1, 13.33, 49.81], [1.39, 13.33, 49.81], [2.74, 10.85, 49.97], [0.03, 8.43, 49.96], [2.74, 8.3, 49.11], [0.03, 10.98, 49.12], [0.04, 14.67, 47.21], [2.74, 11.98, 47.21], [0.03, 12.13, 46.36], [2.74, 14.52, 46.36], [4.1, 9.64, 46.47], [1.39, 9.63, 46.46], [0.03, 10.44, 45.84], [2.74, 8.83, 45.84], [0.03, 12.52, 44.64], [2.74, 14.13, 44.63], [1.39, 13.32, 44.01], [4.1, 13.32, 44.01], [0.03, 10.83, 44.11], [2.74, 8.44, 44.11], [0.03, 8.29, 43.27], [2.74, 10.98, 43.26], [2.75, 14.67, 41.36], [0.03, 11.98, 41.36], [2.75, 12.13, 40.51], [0.03, 14.52, 40.51], [1.39, 9.64, 40.62], [4.1, 9.63, 40.61], [2.74, 10.44, 39.99], [0.03, 8.83, 39.99], [2.74, 12.52, 38.79], [0.03, 14.13, 38.78], [4.1, 13.32, 38.16], [1.39, 13.32, 38.16], [2.74, 10.83, 38.26], [0.03, 8.44, 38.26], [2.74, 8.29, 37.42], [0.03, 10.98, 37.41], [0.03, 14.67, 35.46], [2.74, 11.99, 35.46], [0.03, 12.09, 34.73], [2.74, 14.58, 34.73], [4.09, 9.63, 34.87], [1.39, 9.63, 34.86], [0.03, 10.4, 34.19], [2.74, 8.85, 34.17], [0.03, 12.47, 32.98], [2.74, 14.21, 32.98], [1.38, 13.35, 32.48], [4.09, 13.34, 32.48], [0.03, 10.77, 32.48], [2.74, 8.51, 32.45], [0.03, 8.11, 31.34], [2.74, 11.15, 31.49]], "relaxed_positions_A": [[0.0, 4.11, 7.38], [1.35, 2.54, 8.21], [0.0, 0.9, 8.82], [1.36, 3.31, 10.19], [0.0, 0.01, 10.91], [1.36, 1.61, 11.64], [0.0, 4.08, 12.97], [1.36, 2.46, 13.7], [0.0, 0.84, 14.43], [1.36, 3.3, 15.78], [0.0, 0.0, 16.51], [1.36, 1.62, 17.25], [0.0, 4.08, 18.59], [1.36, 2.46, 19.32], [0.0, 0.84, 20.06], [1.36, 3.3, 21.4], [0.0, 0.0, 22.13], [1.36, 1.62, 22.87], [0.0, 4.07, 24.2], [1.36, 2.46, 24.95], [0.0, 0.85, 25.67], [1.37, 3.31, 27.05], [0.0, 0.07, 27.65], [1.39, 1.61, 28.56], [0.0, 9.02, 7.38], [1.35, 7.46, 8.21], [0.0, 5.82, 8.82], [1.36, 8.23, 10.19], [0.0, 4.92, 10.91], [1.36, 6.52, 11.64], [0.0, 9.0, 12.97], [1.36, 7.38, 13.7], [0.0, 5.76, 14.43], [1.36, 8.22, 15.78], [0.0, 4.92, 16.51], [1.36, 6.54, 17.25], [0.0, 9.0, 18.59], [1.36, 7.38, 19.32], [0.0, 5.76, 20.06], [1.36, 8.22, 21.4], [0.0, 4.92, 22.13], [1.36, 6.54, 22.87], [0.0, 8.98, 24.2], [1.36, 7.37, 24.94], [5.42, 5.76, 25.66], [1.36, 8.21, 27.05], [0.0, 4.96, 27.64], [1.34, 6.52, 28.58], [0.0, 13.94, 7.38], [1.35, 12.38, 8.21], [0.0, 10.74, 8.82], [1.36, 13.15, 10.19], [0.0, 9.84, 10.91], [1.36, 11.44, 11.64], [0.0, 13.91, 12.97], [1.36, 12.3, 13.7], [0.0, 10.68, 14.43], [1.36, 13.14, 15.78], [0.0, 9.84, 16.51], [1.36, 11.46, 17.25], [0.0, 13.91, 18.59], [1.36, 12.3, 19.32], [0.0, 10.68, 20.06], [1.36, 13.14, 21.4], [0.0, 9.84, 22.13], [1.36, 11.46, 22.87], [0.0, 13.91, 24.21], [1.36, 12.29, 24.94], [0.0, 10.68, 25.65], [1.35, 13.14, 27.04], [0.0, 9.88, 27.63], [1.34, 11.43, 28.54], [2.71, 4.11, 7.38], [4.07, 2.54, 8.21], [2.71, 0.9, 8.82], [4.07, 3.31, 10.19], [2.71, 0.01, 10.91], [4.07, 1.61, 11.64], [2.71, 4.08, 12.97], [4.07, 2.46, 13.7], [2.71, 0.84, 14.43], [4.07, 3.3, 15.78], [2.71, 0.0, 16.51], [4.07, 1.62, 17.25], [2.71, 4.08, 18.59], [4.07, 2.46, 19.32], [2.71, 0.84, 20.06], [4.07, 3.3, 21.4], [2.71, 0.0, 22.13], [4.07, 1.62, 22.87], [2.71, 4.07, 24.2], [4.07, 2.45, 24.95], [2.71, 0.84, 25.66], [4.06, 3.31, 27.05], [2.71, 0.04, 27.64], [4.04, 1.61, 28.56], [2.71, 9.02, 7.38], [4.07, 7.46, 8.21], [2.71, 5.82, 8.82], [4.07, 8.23, 10.19], [2.71, 4.92, 10.91], [4.07, 6.52, 11.64], [2.71, 9.0, 12.97], [4.07, 7.38, 13.7], [2.71, 5.76, 14.43], [4.07, 8.22, 15.78], [2.71, 4.92, 16.51], [4.07, 6.54, 17.25], [2.71, 9.0, 18.59], [4.07, 7.38, 19.32], [2.71, 5.76, 20.06], [4.07, 8.22, 21.4], [2.71, 4.92, 22.13], [4.07, 6.54, 22.87], [2.71, 8.98, 24.2], [4.07, 7.37, 24.94], [2.71, 5.76, 25.66], [4.07, 8.21, 27.05], [2.71, 4.99, 27.65], [4.08, 6.52, 28.58], [2.71, 13.94, 7.38], [4.07, 12.38, 8.21], [2.71, 10.74, 8.82], [4.07, 13.15, 10.19], [2.71, 9.84, 10.91], [4.07, 11.44, 11.64], [2.71, 13.91, 12.97], [4.07, 12.3, 13.7], [2.71, 10.68, 14.43], [4.07, 13.14, 15.78], [2.71, 9.84, 16.51], [4.07, 11.46, 17.25], [2.71, 13.91, 18.59], [4.07, 12.3, 19.32], [2.71, 10.68, 20.06], [4.07, 13.14, 21.4], [2.71, 9.84, 22.13], [4.07, 11.46, 22.87], [2.71, 13.9, 24.2], [4.07, 12.29, 24.94], [2.71, 10.68, 25.66], [4.08, 13.14, 27.04], [2.71, 9.89, 27.63], [4.08, 11.43, 28.54], [2.74, 7.44, 53.14], [0.03, 4.44, 53.13], [2.74, 4.81, 52.24], [0.03, 7.08, 52.24], [1.38, 2.26, 52.31], [4.09, 2.25, 52.3], [2.74, 3.1, 51.74], [0.03, 1.4, 51.73], [2.74, 5.16, 50.5], [0.03, 6.73, 50.5], [4.1, 5.94, 49.85], [1.38, 5.94, 49.84], [2.74, 3.46, 50.0], [0.03, 1.04, 50.0], [2.74, 0.92, 49.15], [0.03, 3.59, 49.15], [0.03, 7.28, 47.25], [2.74, 4.59, 47.25], [0.03, 4.74, 46.4], [2.74, 7.13, 46.4], [4.09, 2.25, 46.51], [1.38, 2.24, 46.5], [0.03, 3.05, 45.88], [2.74, 1.44, 45.87], [0.03, 5.13, 44.68], [2.74, 6.74, 44.67], [1.38, 5.94, 44.05], [4.09, 5.93, 44.05], [0.03, 3.44, 44.15], [2.74, 1.05, 44.15], [0.03, 0.9, 43.3], [2.74, 3.59, 43.3], [2.74, 7.28, 41.4], [0.03, 4.59, 41.39], [2.74, 4.74, 40.55], [0.03, 7.13, 40.55], [1.38, 2.25, 40.65], [4.09, 2.24, 40.65], [2.74, 3.05, 40.03], [0.03, 1.44, 40.02], [2.74, 5.13, 38.83], [0.03, 6.74, 38.82], [4.1, 5.94, 38.2], [1.38, 5.93, 38.2], [2.74, 3.44, 38.3], [0.03, 1.05, 38.3], [2.74, 0.9, 37.45], [0.03, 3.59, 37.45], [0.03, 7.26, 35.52], [2.74, 4.62, 35.52], [0.03, 4.71, 34.72], [2.74, 7.15, 34.71], [4.1, 2.26, 34.89], [1.38, 2.26, 34.89], [0.03, 3.03, 34.21], [2.74, 1.49, 34.23], [0.03, 5.07, 32.97], [2.74, 6.79, 32.97], [1.38, 5.92, 32.45], [4.09, 5.92, 32.45], [0.03, 3.38, 32.48], [2.74, 1.13, 32.51], [0.02, 0.78, 31.53], [2.74, 3.71, 31.37], [2.74, 0.07, 53.14], [0.03, 11.82, 53.13], [2.74, 12.18, 52.24], [0.03, 14.46, 52.24], [1.38, 9.63, 52.31], [4.09, 9.63, 52.3], [2.74, 10.48, 51.74], [0.03, 8.78, 51.73], [2.74, 12.53, 50.5], [0.03, 14.11, 50.5], [4.1, 13.32, 49.85], [1.38, 13.32, 49.84], [2.74, 10.84, 50.0], [0.03, 8.42, 50.0], [2.74, 8.29, 49.15], [0.03, 10.97, 49.15], [0.03, 14.66, 47.25], [2.74, 11.97, 47.25], [0.03, 12.12, 46.4], [2.74, 14.51, 46.4], [4.09, 9.63, 46.51], [1.38, 9.62, 46.5], [0.03, 10.43, 45.88], [2.74, 8.82, 45.87], [0.03, 12.51, 44.68], [2.74, 14.12, 44.67], [1.38, 13.31, 44.05], [4.09, 13.31, 44.05], [0.03, 10.82, 44.15], [2.74, 8.43, 44.15], [0.03, 8.28, 43.3], [2.74, 10.97, 43.3], [2.74, 14.66, 41.4], [0.03, 11.97, 41.39], [2.74, 12.12, 40.55], [0.03, 14.51, 40.55], [1.38, 9.63, 40.65], [4.09, 9.62, 40.65], [2.74, 10.43, 40.03], [0.03, 8.82, 40.02], [2.74, 12.51, 38.83], [0.03, 14.12, 38.82], [4.1, 13.31, 38.2], [1.38, 13.31, 38.2], [2.74, 10.82, 38.3], [0.03, 8.43, 38.3], [2.74, 8.28, 37.45], [0.03, 10.97, 37.45], [0.03, 14.64, 35.52], [2.74, 11.99, 35.52], [0.03, 12.07, 34.76], [2.74, 14.56, 34.76], [4.09, 9.61, 34.87], [1.39, 9.61, 34.87], [0.03, 10.38, 34.21], [2.74, 8.84, 34.2], [0.03, 12.45, 33.01], [2.74, 14.2, 33.02], [1.38, 13.33, 32.53], [4.09, 13.32, 32.53], [0.03, 10.76, 32.5], [2.74, 8.48, 32.47], [0.02, 8.1, 31.4], [2.73, 11.12, 31.55]], "largest_force_eV_per_A": 0.055}, "notes_on_the_results": {"warnings": ["Alone, the slab of FeP₂ has states deep in its gap, as a face that isn't fully reconstructed does. Its bare levels, the dipole and the work may therefore be far from a real surface's, and so may the line-up where the crystals hardly bond.", "Alone, the slab of BaSiN₂ has states deep in its gap, as a face that isn't fully reconstructed does. Its bare levels, the dipole and the work may therefore be far from a real surface's, and so may the line-up where the crystals hardly bond.", "In r²SCAN's narrower gaps the two crystals' bands overlap, so charge that passes between them may make the offsets too small."]}, "run_times": ["structure search with the learned potential PET-MAD and D3 (272 atoms): 497 s on 16 vCPUs (AMD EPYC).", "r²SCAN+rVV10 potentials and edges of a bulk crystal in our DFT code, 2 runs (6 to 16 atoms): 5 to 7 s each on 16 vCPUs (AMD EPYC).", "HSE06 band edges of a bulk crystal in our DFT code, 2 runs (6 to 16 atoms): 6 to 11 s each on 16 vCPUs (AMD EPYC, Intel Xeon).", "r²SCAN+rVV10 relaxation of a slab in our DFT code, 2 runs (144 to 272 atoms): 505 to 2,353 s each on 16 vCPUs (Intel Xeon).", "r²SCAN+rVV10 single point of a slab in our DFT code, 3 runs (128 to 272 atoms): 59 to 733 s each on 16 vCPUs (Intel Xeon).", "r²SCAN+rVV10 relaxation of a slab in our DFT code (128 atoms): 1,035 s on 16 vCPUs (Intel Xeon)."]}